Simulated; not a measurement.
{"formula": "AuSiAs", "space_group": "C2", "property": "lattice thermal conductivity", "of": {"temperature_K": 600}, "method": {"name": "the phonons' Boltzmann equation with three-phonon, four-phonon and isotope scattering, and wave-like tunnelling between branches, on forces from r²SCAN", "program": "The DFT code, phono3py 4.13 and FourPhonon 1.3, with our own scripts for the force constants", "known_error": "In our test of r²SCAN near 300 K on 44 crystals that are bonded in three dimensions, it lay typically 13% above single crystals' measured values and 50% above polycrystals', and one in ten was off by a factor of 2."}, "notes": ["The conductivity is a mean over directions, for the perfect lattice as it is at 0 K, whether or not that survives to this temperature.", "The force constants were fitted to the forces in 244 randomly displaced supercells, with Born charges found by perturbation theory with r²SCAN.", "The strongest bonds set the cubic forces' share, which says little of a loosely held atom.", "The carriers' medians are weighted by the heat that each mode carries, and that of the free path needn't be the product of the other two. These medians follow whichever modes still carry the heat, so more scattering can raise them.", "The carriers' speed along a direction is only its part that way, and the figures that name no direction are of the mean.", "Branches are counted from the lowest at each wavevector.", "The phonons' mesh has 2,178 wavevectors, and a listed mode's share of the heat is that of all its equivalent wavevectors together. The modes nearest Γ also stand for the longer waves that the mesh misses, so their shares, and those of the lowest frequencies, depend on the mesh.", "The grains' walls are taken to scatter every phonon. The values by axis within one grain include tunnelling.", "The crystal is taken as perfectly ordered, and any mixing of its elements on one kind of site, as in a solid solution, would usually lower the conductivity, and greatly if their masses differ widely.", "Wavevectors q are in the reciprocal axes of the conventional cell.", "The values leave out spin–orbit coupling."], "caution": "The crystal's structure or ground state is in some doubt; see the notes after the results.", "values": {"conductivity_W_per_m_K": 11, "conductivity_by_axis_W_per_m_K": {"a": 8.9, "b": 13, "c": 14}, "principal_conductivities_W_per_m_K": [6.6, 13, 14], "isotopically_pure_conductivity_W_per_m_K": 11, "conductivity_in_100_nm_grains_W_per_m_K": 5.5, "conductivity_by_axis_within_one_100_nm_grain_W_per_m_K": {"a": 4.3, "b": 6.5, "c": 7.2}, "frequency_below_which_heat_is_carried_in_100_nm_grains_cm-1": {"50%": 58, "90%": 99}, "percent_of_heat_by_the_lowest_three_branches_in_100_nm_grains": 76, "lattice_thermal_diffusivity_mm2_per_s": 5.7, "isochoric_heat_capacity_MJ_per_m3_K": 1.95, "heat_carriers": {"median_free_path_nm": 85, "median_speed_km_per_s": 2.1, "median_lifetime_ps": 36, "percent_of_heat_capacity_that_carries_half_the_heat": 1.3}, "heat_carriers_along_the_best_direction": {"median_speed_km_per_s": 1.7, "median_lifetime_ps": 32, "percent_of_heat_capacity_that_carries_half_the_heat": 1.0}, "heat_carriers_along_the_worst_direction": {"median_speed_km_per_s": 1.4, "median_lifetime_ps": 71, "percent_of_heat_capacity_that_carries_half_the_heat": 0.34}, "frequency_below_which_heat_is_carried_cm-1": {"50%": 45, "90%": 85}, "percent_of_heat_by_frequency_cm-1": {"0 to 20": 12, "20 to 40": 33, "40 to 60": 25, "60 to 80": 16, "80 to 100": 8, "100 to 120": 3, "over 120": 2}, "percent_of_heat_by_branch": {"1": 34, "2": 28, "3": 24, "4": 6, "5": 3, "6": 1, "7 to 18": 3}, "modes_that_carry_the_most_heat": [{"branch": 3, "at": "q = (1/9, 1/11, 0)", "equivalent_wavevectors": 4, "frequency_cm-1": 30, "speed_km_per_s": 4.5, "lifetime_ps": 140, "percent_of_heat": 2.4}, {"branch": 3, "at": "q = (0, 1/11, 0)", "equivalent_wavevectors": 2, "frequency_cm-1": 26, "speed_km_per_s": 5.2, "lifetime_ps": 160, "percent_of_heat": 2.0}, {"branch": 2, "at": "q = (1/9, 1/11, −1/11)", "equivalent_wavevectors": 4, "frequency_cm-1": 23, "speed_km_per_s": 3.1, "lifetime_ps": 200, "percent_of_heat": 1.7}, {"branch": 2, "at": "q = (0, 1/11, 1/11)", "equivalent_wavevectors": 4, "frequency_cm-1": 22, "speed_km_per_s": 3.1, "lifetime_ps": 190, "percent_of_heat": 1.6}, {"branch": 3, "at": "q = (0, 0, 1/11)", "equivalent_wavevectors": 2, "frequency_cm-1": 26, "speed_km_per_s": 5.3, "lifetime_ps": 85, "percent_of_heat": 1.2}, {"branch": 1, "at": "q = (0, 1/11, 0)", "equivalent_wavevectors": 2, "frequency_cm-1": 8, "speed_km_per_s": 1.8, "lifetime_ps": 780, "percent_of_heat": 1.2}, {"branch": 1, "at": "q = (0, 0, 1/11)", "equivalent_wavevectors": 2, "frequency_cm-1": 12, "speed_km_per_s": 2.5, "lifetime_ps": 340, "percent_of_heat": 1.1}, {"branch": 1, "at": "q = (1/9, 0, 0)", "equivalent_wavevectors": 2, "frequency_cm-1": 9, "speed_km_per_s": 2.0, "lifetime_ps": 520, "percent_of_heat": 1.1}], "heat_capacity_weighted_anharmonic_linewidth_percent_of_frequency": 0.95, "cubic_forces_at_classical_thermal_displacements_percent_of_harmonic": 21, "four_phonon_percent_of_heat_carrying_phonons_scattering": 15, "tunnelling_percent_of_conductivity": 0}, "structure": {"cell": {"a": 7.409, "b": 6.152, "c": 6.238, "beta": 119.1}, "sites": [["Au", "4c", 0.2497, 0, 0.2624], ["Si", "4c", 0.1812, 0.8664, 0.5776], ["As", "4c", 0.1881, 0.618, 0.0882]], "relaxed_in": "r²SCAN", "starting_structure": "a guess, made by putting other elements into another crystal's structure, and relaxing or resizing it with learned potentials"}, "ground_state": {"method": "r²SCAN", "program": "dft", "energy_above_hull_meV_per_atom": 46, "magnetic_order": "none"}, "notes_on_the_results": {"notes": ["The direction of the lowest principal value lies 5° from the normal to b and c.", "The conductivity would be 20% higher without four-phonon scattering, and 1% lower in the relaxation-time approximation.", "Our own correction for the longest sound waves, which phono3py's mesh samples poorly, gives 10% of the conductivity.", "By the fitted force constants, the lowest optical mode at Γ is 74 cm⁻¹, with 97% of its kinetic energy on Au; and the lowest mode of the waves that double the cell, at the zone-boundary point q = (1, 0, 0), is 38 cm⁻¹, moving the atoms mostly along b, with 74% of its kinetic energy on Au and 19% on As. Under 40 cm⁻¹ the fit can be off by tens of cm⁻¹, and can hide a weak instability. A mode can be low because its atoms are heavy, so these shares needn't show which atom is held most loosely.", "A separate calculation of its harmonic spectrum, by frozen waves, found no imaginary mode at its own wavevectors.", "The remaining notes are on the crystal's structure and ground state.", "The crystal lies 46 meV per atom above another structure of this formula, one from our own calculations in space group Cc.", "At its size, the gap in r²SCAN is typically 20 to 40% too narrow, by our tests, and can be under half the real one."]}, "run_times": {"this_property": ["Drawing of randomly displaced supercells: 2 s on 4 vCPUs (AMD EPYC).", "r²SCAN single point, 234 runs: from 14 s (18 atoms, 18 k-points) to 38 s (30 atoms, 12 k-points) on 4 vCPUs (AMD EPYC), summing to 94 min.", "r²SCAN single point, 14 runs: from 11 s (18 atoms, 48 k-points) to 20 s (30 atoms, 24 k-points) on 16 vCPUs (AMD EPYC), summing to 3.4 min.", "r²SCAN DFPT permittivity and Born charges with their ground state (6 atoms, 175 k-points, further k-points of its own for the field's response): 53 s on 16 vCPUs (AMD EPYC).", "phono3py and FourPhonon, phonon Boltzmann transport with three-phonon scattering and randomly sampled four-phonon processes, after a fit of force constants to given forces (6 atoms, 2,178 three-phonon q-points): 6.9 min on 16 vCPUs (Intel Xeon).", "Together these used 9.2 vCPU-hours."]}}